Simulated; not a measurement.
{"formula": "CaNiGa3", "space_group": "Cmcm", "property": "orbital make-up of the electronic states", "method": {"name": "r²SCAN, with Löwdin's projections of the states", "program": "our DFT code", "known_error": "In our tests on 61 crystals, our DFT code and VASP agreed within 0.05 eV on a centre and 1 point on a share nine times in ten, but another choice of orbitals often changes a share by 10 to 60% of itself, and typically moves a centre by 0.1 eV, or by 0.3 for an early metal's d and 0.7 for a metal's p."}, "notes": ["Our DFT code projects the states on free atoms' orbitals, made orthogonal by Löwdin's method, and our own script averages over energy, so counts and shares are approximate.", "A shell's centre is the mean energy of the middle 80% of its filled states, over all its element's atoms, and its marks are the means around their 10% and 90% points. Its count includes its share of the bonds, so a formally empty shell has one too.", "Energies are from the Fermi level, and states are counted down to −12 eV, or −17 for Ga 4s and Ga 4p. A shell may have gaps between its marks, so its centre is a mean and needn't be a level. Weight in a distant band can pull a mark far out, and the centre too.", "Densities of states are of both spins, and are converged to about 5%, except beside narrow peaks and in dips. Those at the Fermi level are averaged over about 0.1 eV, so beside a steep edge they take in its tail.", "The rest of the states lies in shells that aren't named, such as most elements' outer s, or in no orbital, as between the atoms. Most metals' empty p shells aren't projected on, so their neighbours' counts and shares take in part of that weight.", "The empty d shell of Ca is projected on for the shares, and not for the counts.", "The d shell of Ca is wide enough to take in part of the neighbours' states, so its weight at the Fermi level can be too high."], "values": {"filled_shells": {"Ni 3d": {"electrons_per_atom": 8.9, "centre_eV": -1.91, "lower_mark_eV": -3.0, "upper_mark_eV": -1.0}, "Ga 4s": {"electrons_per_atom": 1.2, "centre_eV": -6.35, "lower_mark_eV": -9.9, "upper_mark_eV": -2.3}, "Ga 4p": {"electrons_per_atom": 2.4, "centre_eV": -3.17, "lower_mark_eV": -7.8, "upper_mark_eV": -0.6}}, "states_at_the_fermi_level_per_eV_per_atom": 0.28, "mean_states_per_eV_per_atom_in_ranges_from_the_fermi_level": {"−1.5 to 0 eV": 0.56, "−0.3 to 0 eV": 0.3, "0 to 0.3 eV": 0.28, "0 to 1.5 eV": 0.32}, "shares_at_the_fermi_level_percent": {"Ga 4p": 45, "Ni 3d": 27, "Ca 3d": 16, "Ga 4s": 7, "the rest": 5}, "states_at_the_fermi_level_per_eV_per_atom_of_its_element": {"Ca 3d": 0.23, "Ni 3d": 0.37, "Ga 4s": 0.032, "Ga 4p": 0.21}}, "structure": {"cell": {"a": 6.171, "b": 9.943, "c": 5.758}, "sites": [["Ca", "4c", 0, 0.2356, 0.25], ["Ni", "4c", 0, 0.9064, 0.25], ["Ga", "4c", 0, 0.6723, 0.25], ["Ga", "8e", 0.2725, 0, 0]], "relaxed_in": "r²SCAN", "starting_structure": "a guess, made by putting other elements into a known structure and scaling its cell"}, "ground_state": {"method": "r²SCAN", "program": "our DFT code", "energy_above_hull_meV_per_atom": 33, "magnetic_order": "none"}, "notes_on_the_results": {"notes": ["Within 1.5 eV of the Fermi level the density of states, per eV and atom and averaged over about 0.1 eV, is highest (1.18) at the lower end of that range. Within 1.5 eV of the Fermi level it is lowest (0.27) at +0.10 eV."]}, "run_times": {"this_property": ["Our DFT code, r²SCAN single point with density of states, 2 runs (10 atoms, 294 k-points, 2,028-point k-mesh for the density of states): 18 to 28 s each on 16 vCPUs (AMD EPYC).", "Of these, the runs added for the analysis of the shells (methods run: r²SCAN) used 4.8 vCPU-minutes.", "Of these, the runs added for the analysis of the Fermi level (methods run: r²SCAN) used 7.5 vCPU-minutes.", "A calculation may also rest on runs that weren't added for it."]}}